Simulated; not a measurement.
{"material": "P2₁/m TiS₃(001) on Pbca HfO₂(001)", "family": "junctions of semiconductors and insulators", "design": {"substrate": "HfO2 Pbca", "film": "TiS3", "fit": 1}, "method": "One abrupt interface between two stoichiometric slabs in vacuum, at 0 K, with the film strained to the substrate. Indices are on the axes of each space group's standard setting. Each crystal was relaxed beforehand in r²SCAN+rVV10 in VASP. The learned potential PET-MAD ranked its faces and endings, and with D3 chose the arrangement, and but for magnetic metals and some other magnets set the film's thinning and inner displacements and each slab's far face, which DFT holds as they are. r²SCAN+rVV10 in our DFT code (PAW, 480 eV, dipole correction) relaxed up to 6 Å on each side of the interface, and the same atoms of each slab alone, for up to three pairs of endings. The values are those of the pair with the highest work of separation less the cost of its two cuts, which is the potential's less what the bare slabs gain in DFT. Band edges are those of the unstrained bulk crystals in HSE06, plus any spin–orbit shift from r²SCAN in VASP, lined up by the atoms' potentials in each slab's middle, and followed to the interface along any field there.", "check_against_measurements": {"summary": "The valence offsets were compared with published measurements on 103 pairs, whatever face was measured, and the conduction offsets on 40, many of them derived from measured gaps. They were 0.91 and 0.93 eV off (root mean square). Half of the valence offsets were within 0.38 eV, but 19 missed by over 1 eV, and the worst by 3.9 eV. Sorted afterwards, those with a face that is said to be made neutral by a partly filled plane, or with a warning of a field, did no better than predicting no change, and those with a gap of over 6 eV were about 1.2 eV off. The work and the dipole are unchecked. About a fifth of the library was added after this comparison: most of its magnets, ordered alloys and semimetals, every crystal of over 24 atoms, and those with Pr, Nd or a noble gas.", "properties": {"valence offset": {"bar": "missed, with a mean error in a change of 0.92 eV, against a bar of 0.35 and 1.76 for predicting no change", "least_change_taken_as_resolved": "0.95 eV"}, "conduction offset": {"bar": "missed, with a mean error in a change of 0.70 eV, against a bar of 0.35 and 1.42 for predicting no change", "least_change_taken_as_resolved": "0.95 eV"}}}, "warnings": ["Nothing tests how far the two crystals would react in time, or whether this interface could be grown. Other faces, endings or oxygen contents can give very different values."], "caution": "Some of these results are doubtful; see the notes after them.", "substrate": {"formula": "HfO2", "space_group": "Pbca", "lattice_lengths_A": [5.037, 9.968, 5.214], "face": "(001)", "cells_in_the_ending": 1, "outer_planes_before_relaxing": "O₂, O₂ at 0.6 Å, Hf₂ at 1.1 Å, Hf₂ at 1.4 Å (the cut goes through a plane of O₄, and leaves it partly filled, with O₂)", "on_the_relaxed_bare_face": "each element's outermost atom lies at a depth of 0.0 Å for O and 1.0 Å for Hf", "hse06_gap_eV": 6.01, "r2scan_rvv10_gap_without_spin_orbit_coupling_eV": 4.88, "spin_orbit_coupling_included": true, "bare_ionisation_energy_eV": 9.21, "bare_electron_affinity_eV": 3.2}, "film": {"formula": "TiS3", "space_group": "P2_1/m", "lattice_lengths_A": [4.988, 3.403, 8.81], "face": "(001)", "cells_in_the_ending": 1, "outer_planes_before_relaxing": "S₂, Ti at 1.5 Å, S at 2.4 Å", "on_the_relaxed_bare_face": "each element's outermost atom lies at a depth of 0.0 Å for S and 1.5 Å for Ti", "note": "The lattice lengths are the unstrained crystal's, and the bare levels the strained film's.", "hse06_gap_eV": 1.09, "r2scan_rvv10_gap_without_spin_orbit_coupling_eV": 0.49, "spin_orbit_coupling_included": false, "bare_ionisation_energy_eV": 5.79, "bare_electron_affinity_eV": 4.7}, "fit": "3 cells of TiS₃(001) on 1 of HfO₂(001), with [100] along [100], in 50.2 Å² and 156 atoms; the film is strained by +1.0% and −2.4% in the plane and +0.9% along its normal", "values": {"valence_offset_eV": 3.0, "conduction_offset_eV": -1.92, "work_of_separation_J_per_m2": 0.33, "shortest_distance_across_A": 2.94, "interface_dipole_eV": -0.42, "alignment": "straddling (type I), with the lower conduction edge in TiS₃ and the higher valence edge in TiS₃"}, "standard_errors": {}, "definitions": {"valence_offset_eV": "The film's valence edge less the substrate's.", "conduction_offset_eV": "The film's conduction edge less the substrate's.", "work_of_separation_J_per_m2": "The energy to part the interface into two relaxed slabs, with the film still strained.", "shortest_distance_across_A": "The shortest distance between an atom of the substrate and one of the film.", "interface_dipole_eV": "How far joining raises the film's levels against the substrate's, from where a common vacuum level puts them."}, "search": ["the learned potential PET-MAD, with D3's dispersion, relaxed 32 placings, and has a work of separation of 0.36 J/m² for this one", "HfO₂ ends, before relaxing and in one cell of its face, in O₂, O₂ at 0.6 Å, Hf₂ at 1.1 Å, Hf₂ at 1.4 Å (the cut goes through a plane of O₄, and leaves it partly filled, with O₂)", "TiS₃ ends, before relaxing and in one cell of its face, in S₂, Ti at 1.5 Å, S at 2.4 Å"], "other_endings": [], "bonding": "shortest distance across 2.94 Å (S–O, the film's atom first); contacts within 1.17 times their covalent radii and 0.7 Å of both atoms' shortest: none", "structure": {"cell_A": [[5.037, 0.0, 0.0], [0.0, 9.968, 0.0], [0.0, 0.0, 57.6]], "symbols": "O O O O Hf Hf Hf Hf O O O O O O O O Hf Hf Hf Hf O O O O O O O O Hf Hf Hf Hf O O O O O O O O Hf Hf Hf Hf O O O O O O O O Hf Hf Hf Hf O O O O O O O O Hf Hf Hf Hf O O O O O O O O Hf Hf Hf Hf O O O O S S Ti S S Ti S S S S Ti S S Ti S S S S Ti S S Ti S S S S Ti S S Ti S S S S Ti S S Ti S S S S Ti S S Ti S S S S Ti S S Ti S S S S Ti S S Ti S S S S Ti S S Ti S S", "substrate_atoms": 84, "positions_from_the_learned_potential_A": [[2.62, 4.96, 6.95], [4.93, 9.94, 6.95], [2.21, 7.79, 7.21], [0.31, 2.81, 7.21], [3.79, 3.78, 7.98], [3.77, 8.76, 7.98], [1.55, 6.2, 8.15], [0.97, 1.21, 8.15], [2.9, 2.09, 8.56], [4.66, 7.07, 8.56], [2.6, 4.78, 9.45], [4.96, 9.77, 9.45], [0.09, 4.8, 9.28], [2.43, 9.78, 9.28], [0.43, 2.19, 9.91], [2.1, 7.17, 9.91], [3.87, 6.12, 10.43], [3.69, 1.14, 10.43], [1.3, 3.84, 10.81], [1.22, 8.82, 10.81], [4.45, 7.86, 11.31], [3.11, 2.87, 11.31], [0.05, 5.19, 11.86], [2.47, 0.21, 11.86], [2.57, 5.25, 12.03], [4.99, 0.27, 12.03], [1.86, 7.89, 12.61], [0.66, 2.9, 12.61], [3.81, 3.84, 13.07], [3.75, 8.82, 13.07], [1.23, 6.13, 13.43], [1.29, 1.15, 13.43], [3.18, 2.08, 13.9], [4.37, 7.07, 13.9], [2.51, 4.75, 14.49], [0.01, 9.73, 14.49], [5.02, 4.75, 14.62], [2.53, 9.73, 14.62], [0.66, 2.08, 15.21], [1.86, 7.07, 15.21], [3.75, 6.13, 15.68], [3.81, 1.15, 15.68], [1.29, 3.84, 16.04], [1.23, 8.82, 16.04], [4.37, 7.89, 16.5], [3.18, 2.9, 16.5], [0.01, 5.22, 17.1], [2.51, 0.23, 17.1], [2.53, 5.22, 17.22], [5.02, 0.23, 17.22], [1.86, 7.89, 17.82], [0.66, 2.9, 17.82], [3.81, 3.84, 18.28], [3.75, 8.82, 18.28], [1.23, 6.13, 18.65], [1.29, 1.15, 18.65], [3.18, 2.08, 19.11], [4.37, 7.07, 19.11], [2.47, 4.72, 19.7], [0.05, 9.71, 19.7], [4.99, 4.78, 19.87], [2.56, 9.75, 19.86], [0.59, 2.11, 20.42], [1.92, 7.09, 20.42], [3.74, 6.14, 20.91], [3.82, 1.14, 20.9], [1.18, 3.85, 21.28], [1.34, 8.83, 21.29], [4.59, 7.79, 21.82], [2.96, 2.79, 21.79], [4.95, 5.18, 22.44], [2.61, 0.18, 22.43], [2.45, 5.19, 22.27], [0.08, 0.21, 22.27], [2.12, 7.87, 23.18], [0.41, 2.91, 23.16], [3.51, 3.76, 23.54], [4.06, 8.77, 23.58], [1.25, 6.18, 23.76], [1.28, 1.21, 23.73], [2.88, 2.14, 24.47], [4.72, 7.16, 24.51], [2.43, 4.96, 24.75], [0.12, 0.04, 24.77], [1.36, 7.79, 50.64], [3.39, 7.77, 50.65], [2.38, 9.45, 49.13], [4.9, 9.44, 48.24], [2.38, 7.78, 47.35], [4.9, 7.78, 46.47], [3.87, 9.46, 44.96], [0.87, 9.43, 44.93], [2.52, 7.81, 41.86], [4.55, 7.77, 41.84], [3.53, 9.45, 40.32], [1.0, 9.44, 39.44], [3.52, 7.79, 38.54], [1.01, 7.78, 37.65], [5.02, 9.46, 36.14], [2.01, 9.43, 36.11], [3.66, 7.81, 33.04], [0.66, 7.77, 33.02], [4.67, 9.45, 31.51], [2.18, 9.46, 30.63], [4.68, 7.79, 29.74], [2.17, 7.79, 28.86], [1.04, 9.43, 27.51], [3.04, 9.44, 27.15], [1.36, 1.15, 50.64], [3.39, 1.13, 50.65], [2.38, 2.8, 49.13], [4.9, 2.8, 48.24], [2.38, 1.14, 47.35], [4.9, 1.14, 46.47], [3.87, 2.81, 44.96], [0.87, 2.78, 44.93], [2.52, 1.17, 41.86], [4.55, 1.12, 41.84], [3.53, 2.8, 40.32], [1.0, 2.8, 39.44], [3.52, 1.14, 38.54], [1.01, 1.14, 37.65], [5.02, 2.81, 36.14], [2.01, 2.78, 36.11], [3.66, 1.17, 33.04], [0.66, 1.12, 33.02], [4.67, 2.8, 31.51], [2.15, 2.8, 30.62], [4.68, 1.14, 29.72], [2.17, 1.14, 28.83], [1.21, 2.76, 27.24], [3.24, 2.84, 27.41], [1.36, 4.47, 50.64], [3.39, 4.45, 50.65], [2.38, 6.12, 49.13], [4.9, 6.12, 48.24], [2.38, 4.46, 47.35], [4.9, 4.46, 46.47], [3.87, 6.14, 44.96], [0.87, 6.11, 44.93], [2.52, 4.49, 41.86], [4.55, 4.44, 41.84], [3.53, 6.12, 40.32], [1.0, 6.12, 39.44], [3.52, 4.46, 38.54], [1.01, 4.46, 37.65], [5.02, 6.14, 36.14], [2.01, 6.11, 36.11], [3.66, 4.49, 33.04], [0.66, 4.44, 33.02], [4.67, 6.12, 31.51], [2.15, 6.12, 30.64], [4.68, 4.46, 29.73], [2.16, 4.47, 28.84], [1.21, 6.16, 27.28], [3.24, 6.12, 27.44]], "relaxed_positions_A": [[2.62, 4.96, 6.95], [4.93, 9.94, 6.95], [2.21, 7.79, 7.21], [0.31, 2.81, 7.21], [3.79, 3.78, 7.98], [3.77, 8.76, 7.98], [1.55, 6.2, 8.15], [0.97, 1.21, 8.15], [2.9, 2.09, 8.56], [4.66, 7.07, 8.56], [2.6, 4.78, 9.45], [4.96, 9.77, 9.45], [0.09, 4.8, 9.28], [2.43, 9.78, 9.28], [0.43, 2.19, 9.91], [2.1, 7.17, 9.91], [3.87, 6.12, 10.43], [3.69, 1.14, 10.43], [1.3, 3.84, 10.81], [1.22, 8.82, 10.81], [4.45, 7.86, 11.31], [3.11, 2.87, 11.31], [0.05, 5.19, 11.86], [2.47, 0.21, 11.86], [2.57, 5.25, 12.03], [4.99, 0.27, 12.03], [1.86, 7.89, 12.61], [0.66, 2.9, 12.61], [3.81, 3.84, 13.07], [3.75, 8.82, 13.07], [1.23, 6.13, 13.43], [1.29, 1.15, 13.43], [3.18, 2.08, 13.9], [4.37, 7.07, 13.9], [2.51, 4.75, 14.49], [0.01, 9.73, 14.49], [5.02, 4.75, 14.62], [2.53, 9.73, 14.62], [0.66, 2.08, 15.21], [1.86, 7.07, 15.21], [3.75, 6.13, 15.68], [3.81, 1.15, 15.68], [1.29, 3.84, 16.04], [1.23, 8.82, 16.04], [4.37, 7.89, 16.5], [3.18, 2.9, 16.5], [0.01, 5.22, 17.1], [2.51, 0.23, 17.1], [2.53, 5.22, 17.22], [5.02, 0.23, 17.22], [1.86, 7.89, 17.82], [0.66, 2.9, 17.82], [3.81, 3.84, 18.28], [3.75, 8.82, 18.28], [1.23, 6.13, 18.65], [1.29, 1.15, 18.65], [3.18, 2.08, 19.11], [4.37, 7.07, 19.11], [2.46, 4.72, 19.69], [0.06, 9.7, 19.69], [4.99, 4.77, 19.86], [2.56, 9.75, 19.86], [0.6, 2.1, 20.42], [1.92, 7.09, 20.42], [3.75, 6.14, 20.91], [3.82, 1.13, 20.9], [1.18, 3.85, 21.27], [1.34, 8.83, 21.29], [4.58, 7.8, 21.8], [2.98, 2.8, 21.77], [4.96, 5.18, 22.42], [2.61, 0.18, 22.41], [2.45, 5.19, 22.26], [0.08, 0.22, 22.27], [2.12, 7.87, 23.17], [0.43, 2.92, 23.15], [3.52, 3.75, 23.54], [4.06, 8.76, 23.59], [1.26, 6.18, 23.76], [1.29, 1.21, 23.73], [2.92, 2.11, 24.42], [4.7, 7.13, 24.46], [2.42, 4.94, 24.74], [0.17, -0.0, 24.75], [1.34, 7.8, 50.67], [3.38, 7.78, 50.67], [2.36, 9.45, 49.15], [4.88, 9.45, 48.27], [2.36, 7.79, 47.37], [4.88, 7.79, 46.5], [3.85, 9.46, 44.99], [0.85, 9.43, 44.96], [2.5, 7.82, 41.88], [4.53, 7.77, 41.86], [3.51, 9.45, 40.35], [0.99, 9.45, 39.46], [3.51, 7.79, 38.56], [0.99, 7.79, 37.68], [5.0, 9.46, 36.17], [2.0, 9.43, 36.14], [3.65, 7.82, 33.06], [0.65, 7.77, 33.04], [4.66, 9.45, 31.53], [2.17, 9.46, 30.65], [4.65, 7.79, 29.75], [2.15, 7.79, 28.88], [1.01, 9.42, 27.52], [3.01, 9.45, 27.14], [1.34, 1.15, 50.67], [3.38, 1.13, 50.67], [2.36, 2.8, 49.15], [4.88, 2.8, 48.27], [2.36, 1.14, 47.37], [4.88, 1.14, 46.5], [3.85, 2.82, 44.99], [0.85, 2.79, 44.96], [2.5, 1.17, 41.88], [4.53, 1.12, 41.86], [3.51, 2.8, 40.35], [0.99, 2.8, 39.46], [3.51, 1.14, 38.56], [0.99, 1.14, 37.68], [5.0, 2.82, 36.17], [2.0, 2.79, 36.14], [3.65, 1.17, 33.06], [0.65, 1.12, 33.04], [4.66, 2.8, 31.53], [2.13, 2.8, 30.64], [4.65, 1.15, 29.74], [2.14, 1.14, 28.85], [1.19, 2.77, 27.23], [3.21, 2.84, 27.42], [1.34, 4.47, 50.67], [3.38, 4.46, 50.67], [2.36, 6.13, 49.15], [4.88, 6.12, 48.27], [2.36, 4.46, 47.37], [4.88, 4.46, 46.5], [3.85, 6.14, 44.99], [0.85, 6.11, 44.96], [2.5, 4.49, 41.88], [4.53, 4.45, 41.86], [3.51, 6.13, 40.35], [0.99, 6.13, 39.46], [3.51, 4.47, 38.56], [0.99, 4.46, 37.68], [5.0, 6.14, 36.17], [2.0, 6.11, 36.14], [3.65, 4.49, 33.06], [0.65, 4.45, 33.04], [4.66, 6.13, 31.53], [2.13, 6.12, 30.66], [4.66, 4.47, 29.74], [2.13, 4.47, 28.86], [1.17, 6.14, 27.29], [3.21, 6.13, 27.44]], "largest_force_eV_per_A": 0.03}, "notes_on_the_results": {"warnings": ["HfO₂'s bare levels, and so the dipole, are those of its partly filled plane, and may be far from a real surface's. So may the line-up, where the crystals hardly bond."]}, "run_times": ["structure search with the learned potential PET-MAD and D3 (156 atoms): 232 s on 16 vCPUs (Intel Xeon).", "r²SCAN+rVV10 potentials and edges of a bulk crystal in our DFT code, 2 runs (8 to 24 atoms): 4 to 12 s each on 16 vCPUs (AMD EPYC, Intel Xeon).", "HSE06 band edges of a bulk crystal in our DFT code (24 atoms): 25 s on 60 vCPUs (AMD EPYC).", "HSE06 band edges of a bulk crystal in our DFT code (8 atoms): 6 s on 16 vCPUs (AMD EPYC).", "r²SCAN+rVV10 relaxation of a slab in our DFT code, 3 runs (72 to 156 atoms): 113 to 992 s each on 16 vCPUs (Intel Xeon).", "r²SCAN+rVV10 single point of a slab in our DFT code, 3 runs (72 to 156 atoms): 28 to 266 s each on 16 vCPUs (Intel Xeon)."]}